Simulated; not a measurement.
{"material": "P6₃/mmc C(0001) on I4₁/amd ZrSiO₄(100)", "family": "metals on semiconductors and insulators", "design": {"substrate": "ZrSiO4", "film": "C P6_3/mmc", "fit": 1}, "method": "One abrupt interface between two stoichiometric slabs in vacuum, at 0 K, with the film strained to the substrate. Indices are on the axes of each space group's standard setting. Each crystal was relaxed beforehand in r²SCAN+rVV10 in VASP. The learned potential PET-MAD ranked its faces and endings, and with D3 chose the arrangement, and but for magnetic metals and some other magnets set the film's thinning and inner displacements and each slab's far face, which DFT holds as they are. r²SCAN+rVV10 in our DFT code (PAW, 480 eV, dipole correction) relaxed up to 6 Å on each side of the interface, and the same atoms of each slab alone, for up to three pairs of endings. The values are those of the pair with the highest work of separation less the cost of its two cuts, which is the potential's less what the bare slabs gain in DFT. Band edges are those of the unstrained bulk crystals in HSE06, plus any spin–orbit shift from r²SCAN in VASP, lined up by the atoms' potentials in each slab's middle, and followed to the interface along any field there.", "check_against_measurements": {"summary": "The barriers were compared with published measurements on 249 pairs, whatever face was measured and with a pair's two barriers related by its measured gap, and were 0.45 eV off for electrons and 0.53 for holes (root mean square), with the largest misses on wide gaps. Their differences between two substrates under one metal beat predicting none, though for electrons only narrowly without the gaps of over 5 eV, but those between two metals on one substrate didn't: they were 0.44 eV off against 0.38, though 70% of those measured at 0.2 eV or more had the right sign. The works were compared with those of 62 pairs, mostly from liquid drops on ceramics or glass and then raised by 28% (the median by which the solid metals' calculated surface energies exceed their liquids' measured surface tensions), and were 0.76 J/m² too high on average, most of all on nitrides, SiC and diamond, and their differences were worse than predicting none (1.04 against 0.54 J/m²). The dipole is unchecked. Where two metals' barriers were calculated to differ by 0.65 eV or more, the measured difference was typically a third of that, so a ranking of metals is the calculation's, and may not hold in real contacts. The 25 electron barriers that were calculated at 0.6 eV or less, with 1.5 eV or more for holes, were 0.5 eV too low on average. About a fifth of the library was added after this comparison: most of its magnets, ordered alloys and semimetals, every crystal of over 24 atoms, and those with Pr, Nd or a noble gas. Eleven electron barriers with those metals, seven of them Cr's, were then 0.77 eV off, or 0.43 without Cr on BN, which was 2.2 eV too low. Three more were stopped unfinished.", "properties": {"electron barrier": {"bar": "missed, with an error in a change of substrate of 0.63 eV, against a bar of 0.40 and 1.31 for predicting no change", "least_change_taken_as_resolved": "0.65 eV"}, "hole barrier": {"bar": "missed, with an error in a change of substrate of 0.80 eV, against a bar of 0.40 and 1.71 for predicting no change", "least_change_taken_as_resolved": "0.8 eV"}}, "failed": {"a barrier's change between two metals on one substrate": "an error of 0.44 eV, against a bar of 0.40 and 0.38 for predicting no change", "work of separation": "an error in a change of 1.04 J/m², against a bar of 0.45 and 0.54 for predicting no change"}}, "known_limit": "Against measurements of liquid metals on crystals with a gap, this method's works of separation did worse than predicting no change. They are those of ideal, clean faces, and can be many times the measured ones, above all on diamond, SiC and nitrides.", "warnings": ["Nothing tests how far the two crystals would react in time, or whether this interface could be grown. Other faces, endings or oxygen contents can give very different values."], "caution": "Some of these results are doubtful; see the notes after them.", "substrate": {"formula": "ZrSiO4", "space_group": "I4_1/amd", "lattice_lengths_A": [6.605, 6.605, 5.99], "face": "(100)", "cells_in_the_ending": 1, "outer_planes_before_relaxing": "O₂, Zr₂Si₂O₄ at 1.2 Å, O₂ at 2.4 Å", "on_the_relaxed_bare_face": "each element's outermost atom lies at a depth of 0.0 Å for O, 1.1 Å for Si and 1.2 Å for Zr", "hse06_gap_eV": 6.49, "r2scan_rvv10_gap_without_spin_orbit_coupling_eV": 5.27, "spin_orbit_coupling_included": true, "bare_ionisation_energy_eV": 9.01, "bare_electron_affinity_eV": 2.52}, "film": {"formula": "C", "space_group": "P6_3/mmc", "lattice_lengths_A": [2.456, 2.456, 6.64], "face": "(0001)", "cells_in_the_ending": 1, "outer_planes_before_relaxing": "C₂, C₂ at 3.3 Å", "note": "The lattice lengths are the unstrained crystal's, and the bare levels the strained film's.", "bare_work_function_eV": 4.31}, "fit": "15 cells of C(0001) on 2 of ZrSiO₄(100), with [2-750] along [01-1], in 79.1 Å² and 264 atoms; the film is strained by +3.5% and −2.5% in the plane and +0.2% along its normal", "values": {"electron_barrier_eV": 2.02, "hole_barrier_eV": 4.47, "work_of_separation_J_per_m2": 0.33, "shortest_distance_across_A": 2.84, "interface_dipole_eV": -0.23}, "standard_errors": {}, "definitions": {"electron_barrier_eV": "The substrate's conduction edge less the Fermi level.", "hole_barrier_eV": "The Fermi level less the substrate's valence edge.", "work_of_separation_J_per_m2": "The energy to part the interface into two relaxed slabs, with the film still strained.", "shortest_distance_across_A": "The shortest distance between an atom of the substrate and one of the film.", "interface_dipole_eV": "How far joining raises the film's levels against the substrate's, from where a common vacuum level puts them."}, "search": ["the learned potential PET-MAD, with D3's dispersion, relaxed 32 placings, and has a work of separation of 0.30 J/m² for this one", "ZrSiO₄ ends, before relaxing and in one cell of its face, in O₂, Zr₂Si₂O₄ at 1.2 Å, O₂ at 2.4 Å", "C ends, before relaxing and in one cell of its face, in C₂, C₂ at 3.3 Å"], "other_endings": [], "bonding": "shortest distance across 2.84 Å (C–O, the film's atom first); contacts within 1.17 times their covalent radii and 0.7 Å of both atoms' shortest: none", "structure": {"cell_A": [[5.99, 6.605, 0.0], [-5.99, 6.605, 0.0], [0.0, 0.0, 46.08]], "symbols": "O O Zr Zr Si Si O O O O O O O O Zr Zr Si Si O O O O O O O O Zr Zr Si Si O O O O O O O O Zr Zr Si Si O O O O O O O O Zr Zr Si Si O O O O O O O O Zr Zr Si Si O O O O O O O O Zr Zr Si Si O O O O O O O O Zr Zr Si Si O O O O O O O O Zr Zr Si Si O O O O O O O O Zr Zr Si Si O O O O O O O O Zr Zr Si Si O O O O O O O O Zr Zr Si Si O O O O O O C C C C C C C C C C C C C C C C C C C C C C C C C C C C C C C C C C C C C C C C C C C C C C C C C C C C C C C C C C C C C C C C C C C C C C C C C C C C C C C C C C C C C C C C C C C C C C C C C C C C C C C C C C C C C C C C C C C C C C C C", "substrate_atoms": 144, "positions_from_the_learned_potential_A": [[-1.24, 9.91, 6.93], [-0.26, 6.6, 6.93], [-4.56, 6.6, 8.15], [-2.92, 9.91, 8.15], [-0.03, 3.3, 7.99], [-1.47, 6.6, 7.99], [1.11, 2.11, 7.97], [-2.6, 7.79, 7.97], [1.11, 4.49, 7.97], [3.39, 5.41, 7.97], [-0.49, 6.6, 9.34], [-1.01, 9.91, 9.34], [-4.09, 6.6, 10.19], [2.59, 3.3, 10.19], [-1.48, 9.91, 11.4], [5.97, 6.61, 11.4], [-3.0, 6.6, 11.4], [1.51, 3.3, 11.4], [4.06, 5.38, 11.41], [0.44, 4.52, 11.41], [-1.93, 7.83, 11.41], [0.44, 2.08, 11.41], [2.57, 3.3, 12.62], [-4.07, 6.61, 12.62], [-1.07, 9.91, 13.49], [-0.42, 6.61, 13.49], [-4.49, 6.61, 14.71], [2.99, 3.3, 14.71], [0.0, 3.3, 14.71], [-1.5, 6.61, 14.71], [1.07, 2.08, 14.71], [-2.57, 7.82, 14.71], [1.07, 4.52, 14.71], [3.42, 5.39, 14.71], [-0.42, 6.61, 15.92], [-1.07, 9.91, 15.92], [-4.07, 6.61, 16.79], [2.57, 3.3, 16.79], [-1.5, 9.91, 18.01], [0.0, 0.0, 18.01], [-2.99, 6.61, 18.01], [1.5, 3.3, 18.01], [4.07, 5.39, 18.01], [0.42, 4.52, 18.01], [-1.92, 7.82, 18.01], [0.42, 2.08, 18.01], [2.57, 3.3, 19.23], [-4.07, 6.61, 19.23], [-1.07, 9.91, 20.09], [-0.42, 6.61, 20.09], [-4.47, 6.61, 21.3], [2.98, 3.31, 21.3], [-0.01, 3.3, 21.31], [-1.49, 6.61, 21.31], [1.06, 2.08, 21.31], [-2.56, 7.83, 21.31], [1.06, 4.53, 21.31], [3.43, 5.39, 21.31], [-0.41, 6.61, 22.53], [-1.09, 9.91, 22.53], [-4.01, 6.61, 23.38], [2.51, 3.31, 23.38], [-1.57, 9.91, 24.55], [-5.92, 6.61, 24.55], [-3.03, 6.61, 24.71], [1.53, 3.3, 24.71], [4.1, 5.42, 24.75], [0.4, 4.5, 24.74], [-1.89, 7.8, 24.74], [0.39, 2.11, 24.74], [2.72, 3.3, 25.78], [1.77, 6.61, 25.78], [-1.24, 3.3, 6.93], [5.73, 6.6, 6.93], [1.43, 6.6, 8.15], [-2.92, 3.3, 8.15], [-0.03, 9.91, 7.99], [4.52, 6.6, 7.99], [1.11, 8.72, 7.97], [3.39, 7.79, 7.97], [1.11, 11.1, 7.97], [-2.6, 5.41, 7.97], [5.5, 6.6, 9.34], [-1.01, 3.3, 9.34], [1.9, 6.6, 10.19], [2.59, 9.91, 10.19], [-1.48, 3.3, 11.4], [-0.02, 6.61, 11.4], [2.99, 6.6, 11.4], [1.51, 9.91, 11.4], [-1.93, 5.38, 11.41], [0.44, 11.13, 11.41], [4.06, 7.83, 11.41], [0.44, 8.69, 11.41], [2.57, 9.91, 12.62], [1.92, 6.61, 12.62], [-1.07, 3.3, 13.49], [5.57, 6.61, 13.49], [1.5, 6.61, 14.71], [-2.99, 3.3, 14.71], [0.0, 9.91, 14.71], [4.49, 6.61, 14.71], [1.07, 8.69, 14.71], [3.42, 7.82, 14.71], [1.07, 11.13, 14.71], [-2.57, 5.39, 14.71], [5.57, 6.61, 15.92], [-1.07, 3.3, 15.92], [1.92, 6.61, 16.79], [2.57, 9.91, 16.79], [-1.5, 3.3, 18.01], [0.0, 6.61, 18.01], [2.99, 6.61, 18.01], [1.5, 9.91, 18.01], [-1.92, 5.39, 18.01], [0.42, 11.13, 18.01], [4.07, 7.82, 18.01], [0.42, 8.69, 18.01], [2.57, 9.91, 19.23], [1.92, 6.61, 19.23], [-1.07, 3.3, 20.09], [5.57, 6.61, 20.09], [1.52, 6.61, 21.3], [2.98, 9.91, 21.3], [-0.01, 9.91, 21.31], [4.5, 6.61, 21.31], [1.06, 8.69, 21.31], [3.43, 7.83, 21.31], [1.06, 11.13, 21.31], [-2.56, 5.39, 21.31], [5.58, 6.61, 22.53], [-1.09, 3.31, 22.53], [1.98, 6.61, 23.38], [2.51, 9.91, 23.38], [-1.56, 3.3, 24.55], [0.07, 6.61, 24.55], [2.97, 6.61, 24.71], [1.53, 9.91, 24.71], [-1.89, 5.42, 24.74], [0.39, 11.1, 24.74], [4.1, 7.8, 24.74], [0.39, 8.72, 24.73], [2.73, 9.91, 25.78], [-4.23, 6.61, 25.78], [-3.72, 6.24, 39.15], [-3.72, 4.79, 39.15], [-3.69, 6.18, 35.61], [-4.89, 5.44, 35.61], [-3.72, 6.23, 32.12], [-3.72, 4.78, 32.11], [-3.73, 6.12, 28.67], [1.06, 11.98, 28.65], [-2.52, 4.04, 39.15], [3.47, 9.19, 39.15], [-2.49, 3.98, 35.61], [2.3, 9.84, 35.61], [-2.52, 4.03, 32.12], [3.46, 9.17, 32.12], [-2.54, 3.92, 28.65], [2.26, 9.78, 28.66], [-1.32, 1.84, 39.15], [4.67, 6.99, 39.15], [-1.29, 1.78, 35.61], [3.5, 7.64, 35.61], [-1.33, 1.82, 32.11], [4.66, 6.97, 32.11], [-1.34, 1.72, 28.62], [3.45, 7.58, 28.63], [-0.12, 12.85, 39.15], [-0.12, 11.39, 39.15], [-0.1, 12.79, 35.61], [4.7, 5.44, 35.61], [-0.13, 12.84, 32.11], [-0.13, 11.38, 32.11], [-0.14, 12.72, 28.62], [4.65, 5.38, 28.62], [1.08, 10.65, 39.15], [1.08, 9.19, 39.15], [1.1, 10.58, 35.61], [-0.1, 9.84, 35.61], [1.07, 10.64, 32.12], [1.07, 9.18, 32.12], [1.06, 10.52, 28.65], [-0.14, 9.78, 28.63], [2.27, 8.45, 39.15], [2.27, 6.99, 39.15], [2.3, 8.38, 35.61], [1.1, 7.64, 35.61], [2.26, 8.43, 32.12], [2.27, 6.97, 32.12], [2.25, 8.32, 28.65], [1.06, 7.58, 28.64], [3.47, 6.24, 39.15], [3.47, 4.79, 39.15], [3.5, 6.18, 35.61], [2.3, 5.44, 35.61], [3.47, 6.23, 32.11], [3.47, 4.77, 32.11], [3.45, 6.12, 28.63], [2.26, 5.38, 28.65], [-1.32, 10.65, 39.15], [-1.32, 9.19, 39.15], [-1.29, 10.58, 35.61], [-2.49, 9.84, 35.61], [-1.32, 10.63, 32.12], [-1.33, 9.17, 32.12], [-1.34, 10.52, 28.62], [-2.54, 9.78, 28.65], [-0.12, 8.45, 39.15], [-0.12, 6.99, 39.15], [-0.1, 8.38, 35.61], [-1.29, 7.64, 35.61], [-0.13, 8.43, 32.12], [-0.12, 6.97, 32.12], [-0.14, 8.32, 28.64], [-1.34, 7.58, 28.64], [1.08, 6.24, 39.15], [1.08, 4.79, 39.15], [1.1, 6.18, 35.61], [-0.1, 5.44, 35.61], [1.07, 6.23, 32.12], [1.07, 4.77, 32.12], [1.06, 6.12, 28.65], [-0.14, 5.38, 28.64], [2.27, 4.04, 39.15], [2.27, 2.58, 39.15], [2.3, 3.98, 35.61], [1.1, 3.24, 35.61], [2.27, 4.02, 32.12], [2.27, 2.57, 32.12], [2.26, 3.92, 28.66], [1.06, 3.18, 28.64], [-2.52, 8.45, 39.15], [-2.52, 6.99, 39.15], [-2.49, 8.38, 35.61], [-3.69, 7.64, 35.61], [-2.53, 8.43, 32.12], [-2.52, 6.97, 32.11], [-2.54, 8.32, 28.65], [-3.74, 7.58, 28.66], [-1.32, 6.24, 39.15], [-1.32, 4.79, 39.15], [-1.29, 6.18, 35.61], [-2.49, 5.44, 35.61], [-1.33, 6.23, 32.11], [-1.33, 4.77, 32.12], [-1.34, 6.12, 28.65], [-2.54, 5.38, 28.66], [-0.12, 4.04, 39.15], [-0.12, 2.58, 39.15], [-0.1, 3.98, 35.61], [-1.29, 3.24, 35.61], [-0.13, 4.03, 32.12], [-0.13, 2.57, 32.11], [-0.14, 3.92, 28.63], [-1.34, 3.18, 28.63], [1.08, 1.84, 39.15], [-4.91, 6.99, 39.15], [1.1, 1.78, 35.61], [-0.1, 1.03, 35.61], [1.07, 1.83, 32.12], [-4.92, 6.97, 32.11], [1.06, 1.72, 28.64], [-0.14, 0.97, 28.61]], "relaxed_positions_A": [[-1.24, 9.91, 6.93], [-0.26, 6.6, 6.93], [-4.56, 6.6, 8.15], [-2.92, 9.91, 8.15], [-0.03, 3.3, 7.99], [-1.47, 6.6, 7.99], [1.11, 2.11, 7.97], [-2.6, 7.79, 7.97], [1.11, 4.49, 7.97], [3.39, 5.41, 7.97], [-0.49, 6.6, 9.34], [-1.01, 9.91, 9.34], [-4.09, 6.6, 10.19], [2.59, 3.3, 10.19], [-1.48, 9.91, 11.4], [5.97, 6.61, 11.4], [-3.0, 6.6, 11.4], [1.51, 3.3, 11.4], [4.06, 5.38, 11.41], [0.44, 4.52, 11.41], [-1.93, 7.83, 11.41], [0.44, 2.08, 11.41], [2.57, 3.3, 12.62], [-4.07, 6.61, 12.62], [-1.07, 9.91, 13.49], [-0.42, 6.61, 13.49], [-4.49, 6.61, 14.71], [2.99, 3.3, 14.71], [0.0, 3.3, 14.71], [-1.5, 6.61, 14.71], [1.07, 2.08, 14.71], [-2.57, 7.82, 14.71], [1.07, 4.52, 14.71], [3.42, 5.39, 14.71], [-0.42, 6.61, 15.92], [-1.07, 9.91, 15.92], [-4.07, 6.61, 16.79], [2.57, 3.3, 16.79], [-1.5, 9.91, 18.01], [0.0, 0.0, 18.01], [-2.99, 6.61, 18.01], [1.5, 3.3, 18.01], [4.07, 5.39, 18.01], [0.42, 4.52, 18.01], [-1.92, 7.82, 18.01], [0.42, 2.08, 18.01], [2.57, 3.3, 19.23], [-4.07, 6.61, 19.23], [-1.07, 9.91, 20.09], [-0.42, 6.61, 20.09], [-4.47, 6.6, 21.32], [2.98, 3.3, 21.32], [-0.01, 3.3, 21.31], [-1.49, 6.6, 21.31], [1.06, 2.08, 21.31], [-2.56, 7.83, 21.31], [1.06, 4.52, 21.31], [3.43, 5.38, 21.31], [-0.4, 6.6, 22.53], [-1.1, 9.91, 22.53], [-4.0, 6.6, 23.38], [2.5, 3.3, 23.38], [-1.56, 9.91, 24.58], [-5.93, 6.6, 24.58], [-3.02, 6.6, 24.72], [1.53, 3.3, 24.72], [4.11, 5.41, 24.74], [0.39, 4.49, 24.74], [-1.88, 7.79, 24.74], [0.39, 2.11, 24.74], [2.74, 3.3, 25.77], [1.76, 6.61, 25.78], [-1.24, 3.3, 6.93], [5.73, 6.6, 6.93], [1.43, 6.6, 8.15], [-2.92, 3.3, 8.15], [-0.03, 9.91, 7.99], [4.52, 6.6, 7.99], [1.11, 8.72, 7.97], [3.39, 7.79, 7.97], [1.11, 11.1, 7.97], [-2.6, 5.41, 7.97], [5.5, 6.6, 9.34], [-1.01, 3.3, 9.34], [1.9, 6.6, 10.19], [2.59, 9.91, 10.19], [-1.48, 3.3, 11.4], [-0.02, 6.61, 11.4], [2.99, 6.6, 11.4], [1.51, 9.91, 11.4], [-1.93, 5.38, 11.41], [0.44, 11.13, 11.41], [4.06, 7.83, 11.41], [0.44, 8.69, 11.41], [2.57, 9.91, 12.62], [1.92, 6.61, 12.62], [-1.07, 3.3, 13.49], [5.57, 6.61, 13.49], [1.5, 6.61, 14.71], [-2.99, 3.3, 14.71], [0.0, 9.91, 14.71], [4.49, 6.61, 14.71], [1.07, 8.69, 14.71], [3.42, 7.82, 14.71], [1.07, 11.13, 14.71], [-2.57, 5.39, 14.71], [5.57, 6.61, 15.92], [-1.07, 3.3, 15.92], [1.92, 6.61, 16.79], [2.57, 9.91, 16.79], [-1.5, 3.3, 18.01], [0.0, 6.61, 18.01], [2.99, 6.61, 18.01], [1.5, 9.91, 18.01], [-1.92, 5.39, 18.01], [0.42, 11.13, 18.01], [4.07, 7.82, 18.01], [0.42, 8.69, 18.01], [2.57, 9.91, 19.23], [1.92, 6.61, 19.23], [-1.07, 3.3, 20.09], [5.57, 6.61, 20.09], [1.52, 6.6, 21.32], [2.98, 9.91, 21.32], [-0.01, 9.91, 21.31], [4.5, 6.6, 21.32], [1.06, 8.69, 21.31], [3.43, 7.83, 21.31], [1.06, 11.13, 21.31], [-2.56, 5.38, 21.31], [5.59, 6.6, 22.53], [-1.1, 3.3, 22.53], [1.99, 6.6, 23.38], [2.5, 9.91, 23.38], [-1.56, 3.3, 24.58], [0.06, 6.6, 24.58], [2.97, 6.6, 24.72], [1.53, 9.91, 24.72], [-1.88, 5.41, 24.75], [0.39, 11.09, 24.75], [4.11, 7.79, 24.74], [0.39, 8.72, 24.74], [2.74, 9.9, 25.77], [-4.23, 6.61, 25.78], [-3.76, 6.21, 38.79], [-3.76, 4.75, 38.79], [-3.73, 6.15, 35.24], [-4.93, 5.41, 35.24], [-3.73, 6.23, 31.9], [-3.73, 4.77, 31.9], [-3.75, 6.15, 28.57], [1.05, 12.01, 28.55], [-2.56, 4.01, 38.79], [3.43, 9.16, 38.79], [-2.54, 3.95, 35.24], [2.26, 9.81, 35.24], [-2.53, 4.02, 31.9], [3.46, 9.17, 31.9], [-2.55, 3.95, 28.56], [2.24, 9.81, 28.57], [-1.36, 1.81, 38.79], [4.63, 6.96, 38.79], [-1.34, 1.74, 35.24], [3.45, 7.61, 35.24], [-1.33, 1.82, 31.9], [4.65, 6.97, 31.9], [-1.35, 1.75, 28.51], [3.44, 7.61, 28.53], [-0.17, 12.82, 38.79], [-0.17, 11.36, 38.79], [-0.14, 12.75, 35.24], [4.65, 5.41, 35.24], [-0.14, 12.83, 31.9], [-0.13, 11.37, 31.9], [-0.15, 12.76, 28.51], [4.64, 5.41, 28.51], [1.03, 10.62, 38.79], [1.03, 9.16, 38.79], [1.06, 10.55, 35.24], [-0.14, 9.81, 35.24], [1.06, 10.63, 31.9], [1.06, 9.17, 31.9], [1.05, 10.55, 28.55], [-0.15, 9.81, 28.53], [2.23, 8.41, 38.79], [2.23, 6.96, 38.79], [2.26, 8.35, 35.24], [1.06, 7.61, 35.24], [2.26, 8.43, 31.9], [2.26, 6.97, 31.9], [2.25, 8.35, 28.56], [1.05, 7.61, 28.56], [3.43, 6.21, 38.79], [3.43, 4.75, 38.79], [3.45, 6.15, 35.24], [2.26, 5.41, 35.24], [3.46, 6.22, 31.9], [3.46, 4.76, 31.9], [3.44, 6.15, 28.54], [2.24, 5.4, 28.57], [-1.36, 10.62, 38.79], [-1.36, 9.16, 38.79], [-1.34, 10.55, 35.24], [-2.54, 9.81, 35.24], [-1.33, 10.63, 31.9], [-1.34, 9.17, 31.9], [-1.35, 10.55, 28.53], [-2.55, 9.81, 28.56], [-0.17, 8.41, 38.79], [-0.17, 6.96, 38.79], [-0.14, 8.35, 35.24], [-1.34, 7.61, 35.24], [-0.14, 8.43, 31.9], [-0.13, 6.97, 31.9], [-0.15, 8.35, 28.54], [-1.35, 7.61, 28.53], [1.03, 6.21, 38.79], [1.03, 4.75, 38.79], [1.06, 6.15, 35.24], [-0.14, 5.41, 35.24], [1.06, 6.23, 31.9], [1.06, 4.77, 31.9], [1.05, 6.15, 28.56], [-0.15, 5.41, 28.53], [2.23, 4.01, 38.79], [2.23, 2.55, 38.79], [2.26, 3.95, 35.24], [1.06, 3.2, 35.24], [2.26, 4.02, 31.9], [2.26, 2.56, 31.9], [2.25, 3.95, 28.57], [1.05, 3.21, 28.54], [-2.56, 8.41, 38.79], [-2.56, 6.96, 38.79], [-2.54, 8.35, 35.24], [-3.73, 7.61, 35.24], [-2.53, 8.43, 31.9], [-2.53, 6.97, 31.9], [-2.55, 8.35, 28.56], [-3.75, 7.61, 28.56], [-1.36, 6.21, 38.79], [-1.36, 4.75, 38.79], [-1.34, 6.15, 35.24], [-2.54, 5.41, 35.24], [-1.33, 6.23, 31.9], [-1.34, 4.77, 31.9], [-1.35, 6.15, 28.53], [-2.55, 5.41, 28.55], [-0.17, 4.01, 38.79], [-0.17, 2.55, 38.79], [-0.14, 3.95, 35.24], [-1.34, 3.2, 35.24], [-0.14, 4.03, 31.9], [-0.14, 2.57, 31.9], [-0.15, 3.95, 28.52], [-1.35, 3.21, 28.52], [1.03, 1.81, 38.79], [-4.96, 6.96, 38.79], [1.06, 1.74, 35.24], [-0.14, 1.0, 35.24], [1.06, 1.82, 31.9], [-4.93, 6.97, 31.9], [1.05, 1.75, 28.53], [-0.15, 1.01, 28.5]], "largest_force_eV_per_A": 0.115}, "notes_on_the_results": {"warnings": ["C has few states at its Fermi level, which its faces, strain or doping can therefore move, and it's calculated without spin–orbit coupling."]}, "run_times": ["structure search with the learned potential PET-MAD and D3 (264 atoms): 1,242 s on 16 vCPUs (AMD EPYC).", "r²SCAN+rVV10 potentials and edges of a bulk crystal in our DFT code (12 atoms): 5 s on 16 vCPUs (AMD EPYC).", "HSE06 band edges of a bulk crystal in our DFT code (12 atoms): 9 s on 16 vCPUs (AMD EPYC).", "r²SCAN+rVV10 relaxation of a slab in our DFT code, 3 runs (120 to 264 atoms): 73 to 716 s each on 16 vCPUs (AMD EPYC, Intel Xeon).", "r²SCAN+rVV10 single point of a slab in our DFT code, 2 runs (144 to 264 atoms): 299 to 440 s each on 60 vCPUs (AMD EPYC, Intel Xeon).", "r²SCAN+rVV10 single point of a slab in our DFT code (120 atoms): 166 s on 16 vCPUs (Intel Xeon)."]}